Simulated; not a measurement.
{"formula": "Bi3Mg2Sb3O14", "space_group": "R-3m", "property": "orbital make-up of the electronic states", "method": {"name": "r²SCAN, with Löwdin's projections of the states", "program": "our DFT code", "known_error": "In our tests on 61 crystals, our DFT code and VASP agreed within 0.05 eV on a centre and 1 point on a share nine times in ten, but another choice of orbitals often changes a share by 10 to 60% of itself, and typically moves a centre by 0.1 eV, or by 0.3 for an early metal's d and 0.7 for a metal's p."}, "notes": ["Our DFT code projects the states on free atoms' orbitals, made orthogonal by Löwdin's method, and our own script averages over energy, so counts and shares are approximate.", "A shell's centre is the mean energy of the middle 80% of its filled states, over all its element's atoms, and its marks are the means around their 10% and 90% points. Its count includes its share of the bonds, so a formally empty shell has one too.", "What a shell has below the lowest energy that is counted, as in the 2s bands of N, O and F, is left out, so its count can be short.", "Energies are from the valence-band top, and states are counted down to −12 eV, or −17 for Bi 6s and Sb 5s. A shell may have gaps between its marks, so its centre is a mean and needn't be a level. Weight in a distant band can pull a mark far out, and the centre too.", "The shares of the highest filled and the lowest empty state are means over any states that are degenerate with them. Those within 0.3 eV can differ, since a flatter band nearby can outweigh that state.", "The rest of the states lies in shells that aren't named, such as most elements' outer s, or in no orbital, as between the atoms. Most metals' empty p shells aren't projected on, so their neighbours' counts and shares take in part of that weight.", "These states are calculated without spin–orbit coupling, which would split Bi 6p and Sb 5p.", "The remaining notes are on the crystal's structure and ground state.", "With spin–orbit coupling a gap in r²SCAN is usually too narrow, so it needn't be nearer the real one than the gap without."], "structure": {"cell": {"a": 7.404, "c": 17.713}, "sites": [["Bi", "9d", 0.5, 0, 0.5], ["Mg", "3a", 0, 0, 0], ["Mg", "3b", 0, 0, 0.5], ["Sb", "9e", 0.5, 0, 0], ["O", "6c", 0, 0, 0.1113], ["O", "18h", 0.1345, 0.8655, 0.6866], ["O", "18h", 0.1426, 0.8574, 0.4419]], "relaxed_in": "r²SCAN", "starting_structure": "a guess, made by putting other elements into another crystal's structure, and relaxing or resizing it with learned potentials"}, "values": {"filled_shells": {"Bi 6s": {"electrons_per_atom": 1.9, "centre_eV": -8.19, "lower_mark_eV": -9.9, "upper_mark_eV": -0.4}, "Bi 6p": {"electrons_per_atom": 1.2, "centre_eV": -3.79, "lower_mark_eV": -5.2, "upper_mark_eV": -2.4}, "Sb 5s": {"electrons_per_atom": 0.7, "centre_eV": -8.55, "lower_mark_eV": -9.9, "upper_mark_eV": -5.6}, "Sb 5p": {"electrons_per_atom": 1.1, "centre_eV": -5.21, "lower_mark_eV": -7.3, "upper_mark_eV": -3.0}, "O 2p": {"electrons_per_atom": 5.1, "centre_eV": -2.82, "lower_mark_eV": -6.2, "upper_mark_eV": -1.0}}, "shares_within_0.3_eV_of_the_valence_band_top_percent": {"O 2p": 79, "Bi 6s": 18, "the rest": 2}, "shares_within_0.3_eV_of_the_conduction_band_bottom_percent": {"O 2p": 29, "Bi 6p": 26, "Sb 5s": 24, "Sb 5p": 2, "Bi 6s": 1, "the rest": 18}, "shares_of_the_highest_filled_state_percent": {"O 2p": 79, "Bi 6s": 19, "the rest": 2}, "shares_of_the_lowest_empty_state_percent": {"Bi 6p": 49, "O 2p": 23, "Sb 5s": 10, "the rest": 18}}, "ground_state": {"method": "r²SCAN", "program": "our DFT code", "energy_above_hull_meV_per_atom": 7, "magnetic_order": "none"}, "notes_on_the_results": {"notes": ["The remaining notes are on the crystal's structure and ground state.", "Without spin–orbit coupling, a wide gap in r²SCAN of an oxide of Bi is typically within about 10% of the measured edge of absorption."]}, "run_times": {"this_property": ["Our DFT code, r²SCAN single point with density of states (22 atoms, 4×4×4 k-mesh, 9×9×9 k-mesh for the density of states): 15 s on 16 vCPUs (AMD EPYC)."]}}